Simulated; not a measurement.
{"material": "R-3c LaAlO₃(11-20) on Fm-3m PbS(110)", "family": "junctions of semiconductors and insulators", "design": {"substrate": "PbS", "film": "LaAlO3", "fit": 1}, "method": "One abrupt interface between two stoichiometric slabs in vacuum, at 0 K, with the film strained to the substrate. Indices are on the axes of each space group's standard setting. Each crystal was relaxed beforehand in r²SCAN+rVV10 in VASP. The learned potential PET-MAD ranked its faces and endings, and with D3 chose the arrangement, and but for magnetic metals and some other magnets set the film's thinning and inner displacements and each slab's far face, which DFT holds as they are. r²SCAN+rVV10 in our DFT code (PAW, 480 eV, dipole correction) relaxed up to 6 Å on each side of the interface, and the same atoms of each slab alone, for up to three pairs of endings. The values are those of the pair with the highest work of separation less the cost of its two cuts, which is the potential's less what the bare slabs gain in DFT. Band edges are those of the unstrained bulk crystals in HSE06, plus any spin–orbit shift, lined up by the atoms' potentials in each slab's middle, and followed to the interface along any field there. The spin–orbit shifts of PbS are HSE06's own, on that build. They're how far the whole zone's edges move, against the mean potential, when the coupling is turned on. The spin–orbit shifts of LaAlO₃ are from r²SCAN in VASP. For LaAlO₃, VASP's first run ended with a residual of over 0.02 in its density, so the shifts are a second's, which left the kinetic energy's density unmixed.", "check_against_measurements": {"summary": "The valence offsets were compared with published measurements on 103 pairs, whatever face was measured, and the conduction offsets on 40, many of them derived from measured gaps. They were 0.91 and 0.93 eV off (root mean square). Half of the valence offsets were within 0.38 eV, but 19 missed by over 1 eV, and the worst by 3.9 eV. Sorted afterwards, those with a face that is said to be made neutral by a partly filled plane, or with a warning of a field, did no better than predicting no change, and those with a gap of over 6 eV were about 1.2 eV off. The work and the dipole are unchecked. About a fifth of the library was added after this comparison: most of its magnets, ordered alloys and semimetals, every crystal of over 24 atoms, and those with Pr, Nd or a noble gas.", "properties": {"valence offset": {"bar": "missed, with a mean error in a change of 0.92 eV, against a bar of 0.35 and 1.76 for predicting no change", "least_change_taken_as_resolved": "0.95 eV"}, "conduction offset": {"bar": "missed, with a mean error in a change of 0.70 eV, against a bar of 0.35 and 1.42 for predicting no change", "least_change_taken_as_resolved": "0.95 eV"}}}, "known_limit": "Our DFT code often warns that a k-mesh, which is shifted off Γ, lacks the crystal's symmetry. For 107 bulk crystals with that warning, the HSE06 gaps were within 0.1 eV of VASP's. Its effect on the slabs is untested.", "warnings": ["Nothing tests how far the two crystals would react in time, or whether this interface could be grown. Other faces, endings or oxygen contents can give very different values."], "caution": "Some of these results are doubtful; see the notes after them.", "substrate": {"formula": "PbS", "space_group": "Fm-3m", "lattice_lengths_A": [5.944, 5.944, 5.944], "face": "(110)", "cells_in_the_ending": 1, "outer_planes_before_relaxing": "PbS, PbS at 2.1 Å", "on_the_relaxed_bare_face": "each element's outermost atom lies at a depth of 0.0 Å for Pb and 0.1 Å for S", "hse06_gap_eV": 0.3, "r2scan_rvv10_gap_without_spin_orbit_coupling_eV": 0.59, "spin_orbit_coupling_included": true, "bare_ionisation_energy_eV": 4.56, "bare_electron_affinity_eV": 4.26}, "film": {"formula": "LaAlO3", "space_group": "R-3c", "lattice_lengths_A": [5.35, 5.35, 13.066], "face": "(11-20)", "cells_in_the_ending": 1, "outer_planes_before_relaxing": "O₂, La₂Al₂O at 1.2 Å, O at 1.4 Å, O₄ at 2.6 Å (the cut goes through a plane of O₄, and leaves it partly filled, with O₂)", "on_the_relaxed_bare_face": "each element's outermost atom lies at a depth of 0.0 Å for O, 0.9 Å for La and 1.1 Å for Al", "note": "The lattice lengths are the unstrained crystal's, and the bare levels the strained film's.", "hse06_gap_eV": 5.29, "r2scan_rvv10_gap_without_spin_orbit_coupling_eV": 4.34, "spin_orbit_coupling_included": true, "bare_ionisation_energy_eV": 7.78, "bare_electron_affinity_eV": 2.49}, "fit": "2 cells of LaAlO₃(11-20) on 3 of PbS(110), with [2-201] along [1-1-2], in 75.0 Å² and 206 atoms; the film is strained by −3.5% and −3.8% in the plane and +2.1% along its normal", "values": {"valence_offset_eV": -2.56, "conduction_offset_eV": 2.43, "work_of_separation_J_per_m2": 0.63, "shortest_distance_across_A": 2.57, "interface_dipole_eV": 0.66, "alignment": "straddling (type I), with the lower conduction edge in PbS and the higher valence edge in PbS"}, "standard_errors": {}, "definitions": {"valence_offset_eV": "The film's valence edge less the substrate's.", "conduction_offset_eV": "The film's conduction edge less the substrate's.", "work_of_separation_J_per_m2": "The energy to part the interface into two relaxed slabs, with the film still strained.", "shortest_distance_across_A": "The shortest distance between an atom of the substrate and one of the film.", "interface_dipole_eV": "How far joining raises the film's levels against the substrate's, from where a common vacuum level puts them."}, "search": ["the learned potential PET-MAD, with D3's dispersion, relaxed 48 placings of 3 pairs of endings, and has a work of separation of 0.69 J/m² for this one", "PbS ends, before relaxing and in one cell of its face, in PbS, PbS at 2.1 Å", "LaAlO₃ ends, before relaxing and in one cell of its face, in O₂, La₂Al₂O at 1.2 Å, O at 1.4 Å, O₄ at 2.6 Å (the cut goes through a plane of O₄, and leaves it partly filled, with O₂)"], "other_endings": ["in the same DFT with LaAlO₃ ending in O₂, La₂Al₂O at 1.4 Å, O at 1.6 Å, O₄ at 2.8 Å (the cut goes through a plane of O₄, and leaves it partly filled, with O₂), which ranks 0.03 J/m² behind: valence offset −2.68 eV, conduction offset +2.30 eV, dipole +0.57 eV and work of separation 0.63 J/m², with a bare ionisation energy of 7.81 eV for LaAlO₃ and O–Pb nearest across (its joined cell's furthest atom, of O, moved 0.56 Å)", "in the same DFT with LaAlO₃ ending in O₂, La₂Al₂O at 1.4 Å, O at 1.6 Å, O₄ at 2.8 Å (the cut goes through a plane of O₄, and leaves it partly filled, with O₂), which ranks 0.12 J/m² behind: valence offset −2.68 eV, conduction offset +2.31 eV, dipole +0.43 eV and work of separation 0.61 J/m², with a bare ionisation energy of 7.68 eV for LaAlO₃ and O–Pb nearest across (its joined cell's furthest atom, of S, moved 0.96 Å)"], "bonding": "shortest distance across 2.57 Å (O–Pb, the film's atom first); contacts within 1.17 times their covalent radii and 0.7 Å of both atoms' shortest: La–S 4.0 per nm² at 3.13–3.19 Å", "structure": {"cell_A": [[4.203, 5.944, 0.0], [-8.407, 5.944, 0.0], [0.0, 0.0, 56.0]], "symbols": "Pb S Pb S Pb S Pb S Pb S Pb S Pb S Pb S Pb S Pb S Pb S Pb S Pb S Pb S Pb S Pb S Pb S Pb S Pb S Pb S Pb S Pb S Pb S Pb S Pb S Pb S Pb S Pb S Pb S Pb S Pb S Pb S Pb S O O O La La Al Al O O O O O O La La Al Al O O O O O O La La Al Al O O O O O O La La Al Al O O O O O O La La Al Al O O O O O O La La Al Al O O O O O O La La Al Al O O O O O O La La Al Al O O O O O O La La Al Al O O O O O O La La Al Al O O O O O O La La Al Al O O O O O O La La Al Al O O O O O O La La Al Al O O O O O O La La Al Al O O O", "substrate_atoms": 66, "positions_from_the_learned_potential_A": [[-4.2, 6.17, 7.31], [-4.21, 8.83, 7.38], [-2.1, 8.96, 9.22], [-2.1, 5.98, 9.15], [-4.2, 6.03, 11.53], [-4.2, 8.81, 11.55], [-2.1, 8.92, 13.55], [-2.1, 5.94, 13.55], [-4.2, 5.94, 15.65], [-4.2, 8.92, 15.65], [-2.1, 8.92, 17.75], [-2.1, 5.94, 17.75], [-4.2, 5.94, 19.85], [-4.2, 8.92, 19.85], [-2.1, 8.92, 21.96], [-2.1, 5.94, 21.96], [-4.16, 6.0, 23.99], [-4.23, 8.85, 23.93], [-2.07, 8.9, 26.23], [-2.08, 5.95, 26.29], [-4.13, 6.21, 28.31], [-4.3, 8.86, 28.44], [0.0, 0.22, 7.31], [-0.0, 2.88, 7.38], [2.1, 3.02, 9.22], [-6.3, 5.98, 9.15], [-0.0, 0.08, 11.53], [0.0, 2.87, 11.55], [2.1, 2.97, 13.55], [-6.3, 5.94, 13.55], [0.0, 0.0, 15.65], [-0.0, 2.97, 15.65], [-6.3, 8.92, 17.75], [-6.3, 5.94, 17.75], [0.0, 0.0, 19.85], [-0.0, 2.97, 19.85], [2.1, 2.97, 21.96], [-6.3, 5.94, 21.96], [0.01, 0.04, 23.95], [0.04, 2.89, 24.0], [-6.29, 8.93, 26.3], [-6.14, 5.96, 26.23], [-8.21, 5.98, 27.98], [0.08, 2.72, 28.22], [0.0, 6.17, 7.31], [-0.0, 8.83, 7.38], [-2.1, 3.02, 9.22], [2.1, 5.98, 9.15], [-0.0, 6.03, 11.53], [0.0, 8.81, 11.55], [-2.1, 2.97, 13.55], [2.1, 5.94, 13.55], [-0.0, 5.94, 15.65], [-4.2, 2.97, 15.65], [-2.1, 2.97, 17.75], [2.1, 5.94, 17.75], [-0.0, 5.94, 19.85], [-4.2, 2.97, 19.85], [-2.1, 2.97, 21.96], [2.1, 5.94, 21.96], [-0.0, 5.96, 24.03], [-0.03, 8.85, 24.07], [-2.1, 2.97, 26.3], [1.98, 5.94, 26.19], [0.04, 6.02, 28.13], [-0.05, 8.76, 27.99], [-4.65, 9.38, 48.69], [0.16, 1.62, 48.69], [1.95, 6.99, 47.84], [-4.35, 11.45, 47.74], [-6.45, 8.47, 47.64], [-1.05, 2.4, 47.55], [0.76, 5.63, 47.55], [-0.14, 4.01, 47.63], [2.05, 4.78, 46.44], [-6.54, 6.22, 46.44], [-0.28, 1.78, 46.05], [-4.22, 9.22, 46.05], [-6.45, 8.47, 45.01], [-0.15, 4.02, 44.89], [1.96, 6.99, 44.83], [-5.4, 9.96, 44.88], [-7.5, 6.99, 44.88], [-4.35, 11.44, 44.74], [-6.34, 6.28, 43.59], [1.85, 4.72, 43.59], [-4.47, 9.18, 43.43], [-0.03, 1.82, 43.42], [1.95, 6.99, 42.32], [-4.35, 11.45, 42.17], [-6.45, 8.47, 42.13], [-1.2, 2.53, 42.15], [0.9, 5.5, 42.15], [-0.15, 4.01, 41.98], [2.04, 4.83, 40.82], [-6.54, 6.17, 40.82], [-0.23, 1.72, 40.75], [-4.26, 9.29, 40.75], [-6.45, 8.47, 39.59], [-0.15, 4.02, 39.44], [1.95, 6.99, 39.4], [-5.4, 9.96, 39.42], [-7.5, 6.99, 39.42], [-4.35, 11.45, 39.25], [-6.36, 6.31, 38.09], [1.87, 4.69, 38.09], [-4.43, 9.15, 38.02], [-0.06, 1.86, 38.02], [1.95, 6.99, 36.86], [-4.35, 11.45, 36.71], [-6.45, 8.47, 36.67], [-1.2, 2.53, 36.69], [0.9, 5.5, 36.69], [-0.15, 4.01, 36.52], [2.08, 4.8, 35.41], [-6.57, 6.2, 35.4], [-0.26, 1.75, 35.23], [-4.23, 9.25, 35.22], [-6.45, 8.47, 34.12], [-0.12, 4.02, 34.0], [1.94, 7.0, 33.98], [-5.4, 9.95, 33.94], [-7.5, 6.99, 33.93], [-4.34, 11.43, 33.8], [-6.34, 6.23, 32.75], [1.86, 4.8, 32.79], [-4.51, 9.18, 32.29], [0.0, 1.79, 32.33], [1.95, 7.04, 31.24], [-4.36, 11.42, 31.28], [-6.47, 8.52, 30.73], [-5.55, 5.58, 31.31], [1.04, 5.44, 31.35], [-4.37, 6.91, 31.02], [2.16, 4.78, 30.09], [-6.66, 6.27, 30.0], [-0.45, 6.41, 48.69], [-4.05, 4.59, 48.69], [-2.25, 9.96, 47.84], [-0.14, 8.47, 47.74], [-2.25, 5.5, 47.64], [-5.25, 5.37, 47.55], [-3.45, 8.6, 47.55], [-4.35, 6.99, 47.63], [-2.15, 7.75, 46.44], [-2.34, 3.25, 46.44], [-4.48, 4.75, 46.05], [-0.01, 6.24, 46.05], [-2.25, 5.5, 45.01], [-4.35, 6.99, 44.89], [-2.25, 9.96, 44.83], [-1.2, 6.99, 44.88], [-3.29, 4.01, 44.88], [-0.14, 8.47, 44.74], [-2.14, 3.31, 43.59], [-2.36, 7.69, 43.59], [-0.27, 6.21, 43.43], [-4.23, 4.79, 43.42], [-2.25, 9.96, 42.32], [-0.15, 8.47, 42.17], [-2.25, 5.5, 42.13], [-5.4, 5.5, 42.15], [-3.3, 8.47, 42.15], [-4.35, 6.99, 41.98], [-2.16, 7.8, 40.82], [-2.33, 3.2, 40.82], [-4.43, 4.69, 40.75], [-0.06, 6.31, 40.75], [-2.25, 5.5, 39.59], [-4.35, 6.99, 39.44], [-2.25, 9.96, 39.4], [-1.2, 6.99, 39.42], [-3.3, 4.01, 39.42], [-0.15, 8.47, 39.25], [-2.16, 3.34, 38.09], [-2.33, 7.66, 38.09], [-0.23, 6.17, 38.02], [-4.26, 4.83, 38.02], [-2.25, 9.96, 36.86], [-0.15, 8.47, 36.71], [-2.25, 5.5, 36.67], [-5.4, 5.5, 36.69], [-3.3, 8.47, 36.69], [-4.35, 6.99, 36.52], [-2.14, 7.76, 35.41], [-2.37, 3.25, 35.43], [-4.45, 4.74, 35.26], [-0.05, 6.27, 35.26], [-2.25, 5.5, 34.06], [-4.37, 6.99, 34.0], [-2.23, 9.95, 33.95], [-1.2, 7.01, 33.97], [-3.3, 4.0, 33.99], [-0.16, 8.48, 33.87], [-2.09, 3.24, 32.85], [-2.41, 7.75, 32.78], [-0.2, 6.29, 32.47], [-4.28, 4.73, 32.45], [-2.23, 9.92, 31.22], [-0.14, 8.49, 31.12], [-2.23, 5.49, 31.34], [-1.3, 2.67, 31.32], [-3.19, 8.33, 31.21], [-0.12, 4.07, 31.16], [-1.98, 7.43, 30.14], [-2.48, 3.53, 30.24]], "relaxed_positions_A": [[-4.2, 6.17, 7.31], [-4.21, 8.83, 7.38], [-2.1, 8.96, 9.22], [-2.1, 5.98, 9.15], [-4.2, 6.03, 11.53], [-4.2, 8.81, 11.55], [-2.1, 8.92, 13.55], [-2.1, 5.94, 13.55], [-4.2, 5.94, 15.65], [-4.2, 8.92, 15.65], [-2.1, 8.92, 17.75], [-2.1, 5.94, 17.75], [-4.2, 5.94, 19.85], [-4.2, 8.92, 19.85], [-2.1, 8.92, 21.96], [-2.1, 5.94, 21.96], [-4.17, 6.0, 23.98], [-4.23, 8.85, 23.95], [-2.08, 8.9, 26.22], [-2.08, 5.92, 26.28], [-4.13, 6.18, 28.29], [-4.32, 8.83, 28.39], [0.0, 0.22, 7.31], [-0.0, 2.88, 7.38], [2.1, 3.02, 9.22], [-6.3, 5.98, 9.15], [-0.0, 0.08, 11.53], [0.0, 2.87, 11.55], [2.1, 2.97, 13.55], [-6.3, 5.94, 13.55], [0.0, 0.0, 15.65], [0.0, 2.97, 15.65], [-6.3, 8.92, 17.75], [-6.3, 5.94, 17.75], [0.0, 0.0, 19.85], [0.0, 2.97, 19.85], [2.1, 2.97, 21.96], [-6.3, 5.94, 21.96], [0.01, 0.04, 23.93], [0.02, 2.88, 23.98], [-6.3, 8.94, 26.29], [-6.12, 5.93, 26.23], [-8.22, 5.97, 27.96], [0.06, 2.72, 28.22], [0.0, 6.17, 7.31], [-0.0, 8.83, 7.38], [-2.1, 3.02, 9.22], [2.1, 5.98, 9.15], [-0.0, 6.03, 11.53], [0.0, 8.81, 11.55], [-2.1, 2.97, 13.55], [2.1, 5.94, 13.55], [0.0, 5.94, 15.65], [-4.2, 2.97, 15.65], [-2.1, 2.97, 17.75], [2.1, 5.94, 17.75], [0.0, 5.94, 19.85], [-4.2, 2.97, 19.85], [-2.1, 2.97, 21.96], [2.1, 5.94, 21.96], [0.0, 5.97, 24.02], [-0.03, 8.85, 24.05], [-2.1, 2.97, 26.29], [1.98, 5.92, 26.2], [0.03, 6.01, 28.12], [-0.04, 8.76, 27.98], [-4.65, 9.39, 48.71], [0.16, 1.63, 48.72], [1.96, 7.0, 47.86], [-4.34, 11.45, 47.77], [-6.45, 8.48, 47.66], [-1.04, 2.4, 47.57], [0.76, 5.64, 47.57], [-0.14, 4.02, 47.65], [2.06, 4.79, 46.46], [-6.54, 6.23, 46.46], [-0.28, 1.79, 46.07], [-4.21, 9.22, 46.07], [-6.45, 8.48, 45.04], [-0.14, 4.02, 44.91], [1.96, 7.0, 44.85], [-5.4, 9.97, 44.9], [-7.49, 6.99, 44.91], [-4.34, 11.45, 44.76], [-6.34, 6.29, 43.61], [1.85, 4.73, 43.61], [-4.47, 9.19, 43.45], [-0.02, 1.83, 43.44], [1.96, 7.0, 42.34], [-4.35, 11.45, 42.19], [-6.45, 8.48, 42.15], [-1.19, 2.54, 42.17], [0.91, 5.51, 42.17], [-0.14, 4.02, 42.0], [2.05, 4.84, 40.84], [-6.53, 6.18, 40.84], [-0.23, 1.72, 40.77], [-4.26, 9.29, 40.77], [-6.45, 8.48, 39.61], [-0.14, 4.02, 39.46], [1.96, 7.0, 39.42], [-5.4, 9.97, 39.44], [-7.5, 7.0, 39.44], [-4.35, 11.45, 39.27], [-6.36, 6.32, 38.11], [1.87, 4.7, 38.11], [-4.43, 9.15, 38.04], [-0.06, 1.86, 38.04], [1.96, 7.0, 36.88], [-4.35, 11.45, 36.73], [-6.45, 8.48, 36.69], [-1.19, 2.54, 36.71], [0.91, 5.51, 36.71], [-0.14, 4.02, 36.54], [2.09, 4.81, 35.43], [-6.57, 6.21, 35.42], [-0.26, 1.76, 35.24], [-4.23, 9.26, 35.23], [-6.45, 8.48, 34.14], [-0.11, 4.02, 34.0], [1.94, 7.01, 33.97], [-5.4, 9.96, 33.95], [-7.5, 7.0, 33.94], [-4.33, 11.44, 33.8], [-6.34, 6.24, 32.75], [1.86, 4.8, 32.8], [-4.51, 9.19, 32.3], [0.0, 1.8, 32.34], [1.95, 7.04, 31.25], [-4.37, 11.43, 31.28], [-6.46, 8.53, 30.72], [-5.55, 5.59, 31.31], [1.04, 5.44, 31.35], [-4.37, 6.92, 31.03], [2.17, 4.79, 30.1], [-6.67, 6.27, 30.0], [-0.44, 6.42, 48.71], [-4.05, 4.6, 48.72], [-2.25, 9.97, 47.86], [-0.14, 8.48, 47.77], [-2.24, 5.51, 47.66], [-5.25, 5.38, 47.57], [-3.44, 8.61, 47.57], [-4.34, 6.99, 47.65], [-2.15, 7.76, 46.46], [-2.34, 3.26, 46.46], [-4.48, 4.76, 46.07], [-0.01, 6.25, 46.07], [-2.25, 5.51, 45.04], [-4.35, 7.0, 44.91], [-2.24, 9.97, 44.85], [-1.2, 6.99, 44.9], [-3.29, 4.02, 44.91], [-0.14, 8.48, 44.76], [-2.13, 3.32, 43.61], [-2.35, 7.7, 43.61], [-0.26, 6.21, 43.45], [-4.23, 4.8, 43.44], [-2.25, 9.97, 42.34], [-0.14, 8.48, 42.19], [-2.25, 5.51, 42.15], [-5.4, 5.51, 42.17], [-3.3, 8.48, 42.17], [-4.35, 7.0, 42.0], [-2.16, 7.81, 40.84], [-2.33, 3.21, 40.84], [-4.43, 4.7, 40.77], [-0.06, 6.32, 40.77], [-2.25, 5.51, 39.61], [-4.35, 7.0, 39.46], [-2.25, 9.97, 39.42], [-1.19, 7.0, 39.44], [-3.3, 4.02, 39.44], [-0.14, 8.48, 39.27], [-2.16, 3.35, 38.11], [-2.33, 7.67, 38.11], [-0.23, 6.18, 38.04], [-4.26, 4.84, 38.04], [-2.25, 9.97, 36.88], [-0.14, 8.48, 36.73], [-2.25, 5.51, 36.69], [-5.4, 5.51, 36.71], [-3.3, 8.48, 36.71], [-4.35, 7.0, 36.54], [-2.13, 7.77, 35.43], [-2.37, 3.25, 35.45], [-4.45, 4.74, 35.26], [-0.04, 6.28, 35.27], [-2.25, 5.51, 34.07], [-4.37, 7.0, 33.99], [-2.23, 9.96, 33.95], [-1.2, 7.02, 33.97], [-3.3, 4.01, 33.99], [-0.15, 8.49, 33.87], [-2.09, 3.25, 32.85], [-2.41, 7.75, 32.78], [-0.21, 6.3, 32.46], [-4.28, 4.74, 32.44], [-2.24, 9.93, 31.22], [-0.14, 8.5, 31.1], [-2.23, 5.5, 31.31], [-1.3, 2.68, 31.31], [-3.19, 8.34, 31.22], [-0.12, 4.07, 31.16], [-1.98, 7.45, 30.14], [-2.48, 3.53, 30.24]], "largest_force_eV_per_A": 0.066}, "notes_on_the_results": {"warnings": ["Spin–orbit coupling may close or invert PbS's gap, so its edges may be out by a few tenths of an eV.", "In the slab of LaAlO₃, the elements' potentials have shifted from the bulk's by amounts that differ by 0.38 eV, and their mean places its edges.", "LaAlO₃'s bare levels, and so the dipole, are those of its partly filled plane, and may be far from a real surface's. So may the line-up, where the crystals hardly bond.", "The comparison with measurements had no search of the whole zone, and took every spin–orbit shift from r²SCAN, so it doesn't test how the edges of PbS and LaAlO₃ are found here."]}, "run_times": ["structure search with the learned potential PET-MAD and D3 (206 atoms): 495 s on 16 vCPUs (Intel Xeon).", "r²SCAN+rVV10 potentials and edges of a bulk crystal in our DFT code, 2 runs (2 to 10 atoms): 5 to 9 s each on 16 vCPUs (AMD EPYC, Intel Xeon).", "HSE06 band edges of a bulk crystal in our DFT code, 2 runs (2 to 10 atoms): 6 to 8 s each on 16 vCPUs (AMD EPYC).", "r²SCAN+rVV10 relaxation of a slab in our DFT code, 7 runs (66 to 206 atoms): 53 to 803 s each on 16 vCPUs (AMD EPYC, Intel Xeon).", "r²SCAN+rVV10 single point of a slab in our DFT code, 7 runs (66 to 206 atoms): 45 to 827 s each on 16 vCPUs (AMD EPYC, Intel Xeon).", "HSE06 band edges of PbS, at listed points and over the zone, in our DFT code (2 atoms): 9 s on 16 vCPUs (AMD EPYC).", "HSE06 band edges of PbS over the zone, without and with spin–orbit coupling, each started from r²SCAN, in our DFT code (2 atoms): 54 s on 16 vCPUs (Intel Xeon).", "HSE06 band edges of LaAlO₃, at listed points and over the zone, in our DFT code (10 atoms): 15 s on 16 vCPUs (AMD EPYC)."]}